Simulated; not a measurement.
{"formula": "Al2(SeO3)3", "space_group": "P6_3/m", "property": "effective masses", "method": {"name": "r²SCAN without spin–orbit coupling or phonons, as the bare bands' conductivity masses, averaged over each edge's carriers at 300 K", "program": "The DFT code and BoltzTraP2 26.3.1", "known_error": "We have no test on bands as narrow as its holes', whose masses depend strongly on the functional, and whose real carriers often hop as small polarons, while in our tests the electrons' masses of 12 semiconductors were 8% off HSE06's."}, "notes": ["A carrier's mass is the harmonic mean over directions.", "The distance to the next band is the least at one k-point, among the states within 0.1 eV of the edge.", "The remaining notes are on the crystal's structure and ground state.", "The gap in r²SCAN is typically 20 to 30% too narrow, by our tests."], "structure": {"cell": {"a": 7.749, "c": 7.12}, "sites": [["Al", "4f", "1/3", "2/3", 0.0562], ["Se", "6h", 0.3119, 0.0389, 0.25], ["O", "6h", 0.1264, 0.5302, 0.25], ["O", "12i", 0.1836, 0.755, 0.5646]], "relaxed_in": "r²SCAN", "starting_structure": "a guess, made by putting other elements into another crystal's structure, and relaxing or resizing it with learned potentials"}, "values": {"electron_mass_mₑ": 1.8, "electron_masses_by_direction_mₑ": {"in the ab plane": 2.3, "along c": 1.2}, "electron_density_of_states_mass_mₑ": 4.2, "effective_density_of_conduction_states_at_300_K_per_cm3": 2.1e+20, "conduction_bottom_at": "M", "distance_to_the_next_conduction_band_eV": 0.0, "hole_mass_mₑ": 10, "hole_masses_by_direction_mₑ": {"in the ab plane": 8.1, "along c": 19}, "hole_density_of_states_mass_mₑ": 21, "effective_density_of_valence_states_at_300_K_per_cm3": 2.4e+21, "valence_top_at": "Γ", "distance_to_the_next_valence_band_eV": 0.0}, "ground_state": {"method": "r²SCAN", "program": "dft", "energy_above_hull_meV_per_atom": 0, "magnetic_order": "none"}, "notes_on_the_results": {"notes": ["Two bands meet at the valence top."]}, "run_times": {"this_property": ["r²SCAN single point with band energies, 6 runs (28 atoms, 36 k-points): from 8 s (bands at 24 k-points) to 38 s (bands at 320 k-points) on 16 vCPUs (AMD EPYC), summing to 2.2 min.", "BoltzTraP2, band interpolation and Boltzmann transport (28 atoms, 11 bands, 429 irreducible k-points): 17 s on 4 vCPUs (Intel Xeon).", "Together these used 36 vCPU-minutes."]}}